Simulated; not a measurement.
{"property": "how strain changes a point defect's energies", "host": "β-Ga2O3", "formula": "Ga2O3", "defect": "Pb on a site of Ga", "symbol": "Pb_Ga", "method": "Plane-wave PAW DFT, in a supercell of 170 sites with one k-point away from Γ, Gaussian smearing of 0.01 eV and no symmetry, at 0 K and without vibrations, dispersion or spin–orbit coupling. Each charge starts from its own lowest site, structure and spin, which a search of many sites, rebonded shapes and random moves had found in r²SCAN and HSE06, without strain. HSE06 relaxed the atoms to 0.005 eV/Å without strain, and to 0.01 at each strain of the series. DD-r²SCAN and r²SCAN each moved the atoms again, without strain. Each method has its own lattice and elastic constants, and its cutoff's middle is 510 eV in HSE06, 570 eV in DD-r²SCAN and 570 eV in r²SCAN. DD-r²SCAN is a dielectric-dependent global hybrid on r²SCAN, whose 26.5% of exact exchange is the inverse of r²SCAN's optical permittivity. G₀W₀ gives only the slope of the host's gap, on r²SCAN's orbitals and lattice and among 4×2×2 k-points, and warned that its gap or screening isn't converged. Each relaxed cell was searched for lower electronic states. A strained one starts from the unstrained structure and magnetic order, so another form may come lower under strain. Dipoles come from the stress less the perfect supercell's, averaged over the defect's own symmetry. Charged formation energies have Kumagai and Oba's correction, with r²SCAN's static permittivity and its slope in the strain. Their dipoles take the band edge's own slope, in place of the program's estimated offset.", "known_error": "Against measurements, and as a share of their mean size, HSE06 missed the volumes of 12 dopants in Si, Ge, GaAs and diamond by 20% on average, the pressure shifts of 16 levels in Si, Ge, GaAs and InP by 19%, and the traceless dipoles of 6 defects in Si and diamond by 26%, with every clear sign right. Most of those levels' shifts are largely the band's own. No other host was checked, and so no oxide or nitride.", "definitions": "Strain and stress are positive in tension. The conventional cell's a lies along x and its b in the plane of x and y, and tensors are listed as xx, yy, zz, yz, xz and xy. The elastic dipole is minus the formation energy's slope in the strain, with the atoms' chemical potentials fixed. The relaxation volume is that energy's slope in the pressure, where 1 Å³ is 6.24 meV/GPa. It's the crystal's change of volume at a fixed number of sites. An atom's listed neighbours are only its nearest, and may leave out bonds that are over about a tenth longer. A charged defect's values depend on where its electrons go, and have the Fermi level tied to the valence band's top unless they name the conduction band. Where a strain splits either edge, dipoles and slopes take its mean, while the series takes the highest valence state and the lowest conduction one. Under biaxial strain the crystal is a film on the named plane with a free face, and under uniaxial stress a bar along the named direction with free sides, both by linear elasticity. The values hold only for the printed form and its copies under the host's symmetry. Any form on an unlike site or along an unlike bond wasn't strained, though it can lie close in energy and have slopes of the other sign.", "notes": [], "host_crystal": {"space_group": "C2/m", "a_b_c_Å": {"HSE06": [12.279, 3.042, 5.808], "DD-r²SCAN": [12.163, 3.017, 5.77], "r²SCAN": [12.256, 3.04, 5.809]}, "β_in_HSE06_degrees": 103.8, "volume_per_atom_Å3": {"HSE06": 10.53, "DD-r²SCAN": 10.28, "r²SCAN": 10.51}, "bulk_modulus_GPa": {"HSE06": 181, "DD-r²SCAN": 197, "r²SCAN": 181}, "elastic_constants_in_HSE06_GPa": {"C11": 246, "C12": 127, "C13": 135, "C15": -19, "C22": 357, "C23": 81, "C25": 14, "C33": 358, "C35": 8, "C44": 52, "C46": 18, "C55": 76, "C66": 99}, "band_gap_eV": {"HSE06": 4.19, "DD-r²SCAN": 5.74, "r²SCAN": 3.02}, "gap_under_pressure_meV_per_GPa": {"HSE06": 46.3, "DD-r²SCAN": 44.7, "r²SCAN": 45.0, "G₀W₀": 53.8}, "dipole_to_add_per_unit_charge_for_the_conduction_band_in_HSE06_eV": [8.4, 7.8, 9.0, 0.0, -0.6, 0.0]}, "states": [{"charge": 1, "net_spin_μB": 0, "structure_in_HSE06": {"point_group_within_0.1_Å": "m", "in_words": "One Pb has 6 O at 2.09 to 2.19 Å, and lies on a site of Ga, which in the perfect crystal has 6 neighbours at a mean 2.00 Å.", "nearest_atoms_Å": ["Pb 0.00 0.00 0.00", "O 2.06 0.00 0.34", "O -0.39 -1.67 1.20", "O -0.39 1.67 1.20", "O -2.02 0.00 -0.74", "O 0.14 1.59 -1.49", "O 0.14 -1.60 -1.49"]}, "Bader_charges_and_volumes_in_HSE06": "Pb +2.26 e and 12.6 Å³; the perfect host's Ga +2.01 e and 7.7 Å³; the perfect host's O -1.34 e and 12.4 Å³", "elastic_dipole_eV": {"HSE06": [10.7, 14.1, 11.7, 0.0, 0.9, 0.0], "DD-r²SCAN": [11.3, 15.1, 12.4, 0.0, 0.9, 0.0], "r²SCAN": [10.7, 14.6, 12.2, 0.0, 0.6, 0.0]}, "relaxation_volume_Å3": {"HSE06": 10.6, "DD-r²SCAN": 10.3, "r²SCAN": 10.8}, "relaxation_volume_with_the_Fermi_level_at_the_conduction_band_Å3": {"HSE06": 18.0, "DD-r²SCAN": 17.5, "r²SCAN": 18.1}, "slopes_of_the_formation_energy": {"meV_per_%_of_biaxial_strain": {"(0 0 1)": {"HSE06": -177, "DD-r²SCAN": -187, "r²SCAN": -178}}, "meV_per_%_of_strain_under_uniaxial_stress": {"[1 0 0]": {"HSE06": -31, "DD-r²SCAN": -32, "r²SCAN": -27}}}}, {"charge": -1, "net_spin_μB": 0, "structure_in_HSE06": {"point_group_within_0.1_Å": "m", "in_words": "One Pb has 6 O at 2.28 to 2.48 Å, and lies 0.25 Å from a site of Ga, which in the perfect crystal has 6 neighbours at a mean 2.00 Å. The host's other largest moves are O by 0.55 Å, O by 0.55 Å and O by 0.40 Å.", "nearest_atoms_Å": ["Pb 0.00 0.00 0.00", "O -2.28 0.00 -0.11", "O 0.58 1.98 -1.12", "O 0.58 -1.98 -1.12", "O 2.15 0.00 1.09", "O -0.09 -1.75 1.75", "O -0.09 1.75 1.75"]}, "Bader_charges_and_volumes_in_HSE06": "Pb +1.44 e and 17.4 Å³", "elastic_dipole_eV": {"HSE06": [21.5, 26.3, 20.2, 0.0, -0.2, 0.0], "DD-r²SCAN": [22.5, 28.2, 21.5, 0.0, -0.5, 0.0], "r²SCAN": [21.5, 26.4, 20.1, 0.0, -0.4, 0.0]}, "relaxation_volume_Å3": {"HSE06": 20.0, "DD-r²SCAN": 19.4, "r²SCAN": 20.0}, "relaxation_volume_with_the_Fermi_level_at_the_conduction_band_Å3": {"HSE06": 12.5, "DD-r²SCAN": 12.2, "r²SCAN": 12.8}, "slopes_of_the_formation_energy": {"meV_per_%_of_biaxial_strain": {"(0 0 1)": {"HSE06": -355, "DD-r²SCAN": -371, "r²SCAN": -352}}, "meV_per_%_of_strain_under_uniaxial_stress": {"[1 0 0]": {"HSE06": -73, "DD-r²SCAN": -73, "r²SCAN": -71}}}}], "levels": [{"transition": "(+1/-1)", "above_the_valence_band_eV": {"HSE06": 3.37, "DD-r²SCAN": 4.21, "r²SCAN": 2.49}, "growth_of_its_distance_from_the_valence_band_meV_per_GPa": {"HSE06": 29, "DD-r²SCAN": 28, "r²SCAN": 28}, "growth_of_its_distance_from_the_conduction_band_meV_per_GPa": {"HSE06": 17, "DD-r²SCAN": 16, "r²SCAN": 17}}], "agreement_of_the_methods": "Each of the defect's volumes and slopes has 3 methods. Of the 10 that aren't close to zero, they agree on every sign, and their range is a median 4% of the largest size. They agree on the order of the charges' volumes.", "series_in_HSE06": {"hydrostatic_pressure": {"volume_change_%": [-1.5, 0.0, 1.5], "pressure_GPa": [2.8, 0.0, -2.63], "band_gap_eV": [4.316, 4.19, 4.065], "charge_+1": {"change_in_formation_energy_meV": [182, 0, -178], "the_same_at_the_conduction_band_meV": [308, 0, -304], "mean_distance_from_Pb_to_its_6_nearest_O_Å": [2.126, 2.134, 2.141]}, "charge_-1": {"change_in_formation_energy_meV": [339, 0, -336], "mean_distance_from_Pb_to_its_6_nearest_O_Å": [2.379, 2.389, 2.398]}, "(+1/-1)_above_the_valence_band_eV": [3.445, 3.367, 3.288]}, "biaxial_strain_on_(0 0 1)": {"strain_%": [-2.0, -1.0, 0.0, 1.0, 2.0], "stress_GPa": [-7.17, -3.62, 0.0, 3.62, 7.17], "volume_change_per_unit_strain": 1.39, "band_gap_eV": [4.386, 4.293, 4.19, 4.038, 3.861], "rise_of_the_valence_top_beyond_its_mean_slope_meV": [-2, -1, 0, 41, 98], "charge_+1": {"change_in_formation_energy_meV": [349, 176, 0, -136, -254], "the_same_at_the_conduction_band_meV": [544, 279, 0, -288, -583], "mean_distance_from_Pb_to_its_6_nearest_O_Å": [2.119, 2.126, 2.134, 2.141, 2.149]}, "charge_-1": {"change_in_formation_energy_meV": [686, 351, 0, -400, -823], "mean_distance_from_Pb_to_its_6_nearest_O_Å": [2.367, 2.378, 2.389, 2.4, 2.411]}, "(+1/-1)_above_the_valence_band_eV": [3.536, 3.454, 3.367, 3.235, 3.083]}, "uniaxial_stress_along_[1 0 0]": {"strain_%": [-1.0, 0.0, 1.0], "stress_GPa": [-1.6, 0.0, 1.59], "volume_change_per_unit_strain": 0.39, "band_gap_eV": [4.221, 4.19, 4.157], "charge_+1": {"change_in_formation_energy_meV": [30, 0, -28], "the_same_at_the_conduction_band_meV": [60, 0, -62], "mean_distance_from_Pb_to_its_6_nearest_O_Å": [2.132, 2.134, 2.135]}, "charge_-1": {"change_in_formation_energy_meV": [72, 0, -76], "mean_distance_from_Pb_to_its_6_nearest_O_Å": [2.386, 2.389, 2.391]}, "(+1/-1)_above_the_valence_band_eV": [3.388, 3.367, 3.343]}}, "run_times": ["HSE06 relaxation and search for lower states of the perfect supercell, in the DFT code (170 atoms): 29 s on one H200.", "HSE06 relaxation and search for lower states, in the DFT code, 2 runs (170 atoms): 31 to 43 s each on one H100.", "HSE06 relaxations and searches for lower states under strain of the perfect supercell, in the DFT code, 2 runs (170 atoms): 53 to 57 s each on one H200.", "HSE06 relaxations and searches for lower states under strain of the perfect supercell, in the DFT code (170 atoms): 91 s on one H100.", "HSE06 relaxations and searches for lower states under strain, in the DFT code, 2 runs (170 atoms): 195 to 229 s each on one H100.", "DD-r²SCAN relaxation and search for lower states of the perfect supercell, in the DFT code (170 atoms): 42 s on one H200.", "DD-r²SCAN relaxation and search for lower states, in the DFT code, 2 runs (170 atoms): 43 to 45 s each on one H100.", "r²SCAN relaxation and search for lower states of the perfect supercell, in the DFT code (170 atoms): 139 s on 8 vCPUs (AMD EPYC).", "r²SCAN relaxation and search for lower states, in the DFT code, 2 runs (170 atoms): 361 to 397 s each on 8 vCPUs (Intel Xeon)."]}